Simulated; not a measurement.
{"material": "Fm-3m Co₂FeAl(100) on Pnma SrSnO₃(010)", "family": "metals on semiconductors and insulators", "design": {"substrate": "SrSnO3", "film": "Co2FeAl", "fit": 1}, "method": "One abrupt interface between two stoichiometric slabs in vacuum, at 0 K, with the film strained to the substrate. Indices are on the axes of each space group's standard setting. Each crystal was relaxed beforehand in r²SCAN+rVV10 in VASP. The learned potential PET-MAD ranked its faces and endings, and with D3 chose the arrangement, and but for magnetic metals and some other magnets set the film's thinning and inner displacements and each slab's far face, which DFT holds as they are. r²SCAN+rVV10 in our DFT code (PAW, 480 eV, dipole correction) relaxed up to 6 Å on each side of the interface, and the same atoms of each slab alone, for up to three pairs of endings. The values are those of the pair with the highest work of separation less the cost of its two cuts, which is the potential's less what the bare slabs gain in DFT. Band edges are those of the unstrained bulk crystals in HSE06, plus any spin–orbit shift from r²SCAN in VASP, lined up by the atoms' potentials in each slab's middle, and followed to the interface along any field there.", "check_against_measurements": {"summary": "The barriers were compared with published measurements on 249 pairs, whatever face was measured and with a pair's two barriers related by its measured gap, and were 0.45 eV off for electrons and 0.53 for holes (root mean square), with the largest misses on wide gaps. Their differences between two substrates under one metal beat predicting none, though for electrons only narrowly without the gaps of over 5 eV, but those between two metals on one substrate didn't: they were 0.44 eV off against 0.38, though 70% of those measured at 0.2 eV or more had the right sign. The works were compared with those of 62 pairs, mostly from liquid drops on ceramics or glass and then raised by 28% (the median by which the solid metals' calculated surface energies exceed their liquids' measured surface tensions), and were 0.76 J/m² too high on average, most of all on nitrides, SiC and diamond, and their differences were worse than predicting none (1.04 against 0.54 J/m²). The dipole is unchecked. Where two metals' barriers were calculated to differ by 0.65 eV or more, the measured difference was typically a third of that, so a ranking of metals is the calculation's, and may not hold in real contacts. The 25 electron barriers that were calculated at 0.6 eV or less, with 1.5 eV or more for holes, were 0.5 eV too low on average. About a fifth of the library was added after this comparison: most of its magnets, ordered alloys and semimetals, every crystal of over 24 atoms, and those with Pr, Nd or a noble gas. Eleven electron barriers with those metals, seven of them Cr's, were then 0.77 eV off, or 0.43 without Cr on BN, which was 2.2 eV too low. Three more were stopped unfinished.", "properties": {"electron barrier": {"bar": "missed, with an error in a change of substrate of 0.63 eV, against a bar of 0.40 and 1.31 for predicting no change", "least_change_taken_as_resolved": "0.65 eV"}, "hole barrier": {"bar": "missed, with an error in a change of substrate of 0.80 eV, against a bar of 0.40 and 1.71 for predicting no change", "least_change_taken_as_resolved": "0.8 eV"}}, "failed": {"a barrier's change between two metals on one substrate": "an error of 0.44 eV, against a bar of 0.40 and 0.38 for predicting no change", "work of separation": "an error in a change of 1.04 J/m², against a bar of 0.45 and 0.54 for predicting no change"}}, "known_limit": "Against measurements of liquid metals on crystals with a gap, this method's works of separation did worse than predicting no change. They are those of ideal, clean faces, and can be many times the measured ones, above all on diamond, SiC and nitrides.", "warnings": ["Nothing tests how far the two crystals would react in time, or whether this interface could be grown. Other faces, endings or oxygen contents can give very different values."], "substrate": {"formula": "SrSnO3", "space_group": "Pnma", "lattice_lengths_A": [5.719, 8.081, 5.718], "face": "(010)", "cells_in_the_ending": 1, "outer_planes_before_relaxing": "Sn₂O₂, O₂ at 0.6 Å, Sr₂O₂ at 2.3 Å", "on_the_relaxed_bare_face": "each element's outermost atom lies at a depth of 0.0 Å for O, 0.3 Å for Sn and 2.2 Å for Sr", "hse06_gap_eV": 3.57, "r2scan_rvv10_gap_without_spin_orbit_coupling_eV": 2.65, "spin_orbit_coupling_included": true, "bare_ionisation_energy_eV": 7.12, "bare_electron_affinity_eV": 3.55}, "film": {"formula": "Co2FeAl", "space_group": "Fm-3m", "lattice_lengths_A": [5.644, 5.644, 5.644], "face": "(100)", "cells_in_the_ending": 1, "outer_planes_before_relaxing": "Co₂, FeAl at 1.4 Å, Co₂ at 2.8 Å", "on_the_relaxed_bare_face": "each element's outermost atom lies at a depth of 0.0 Å for Co, 1.5 Å for Al and 1.5 Å for Fe", "note": "The lattice lengths are the unstrained crystal's, and the bare levels the strained film's.", "bare_work_function_eV": 4.24}, "fit": "2 cells of Co₂FeAl(100) on 1 of SrSnO₃(010), with [010] along [001], in 32.7 Å² and 90 atoms; the film is strained by +1.3% and +1.3% in the plane and −1.5% along its normal", "values": {"electron_barrier_eV": 0.55, "hole_barrier_eV": 3.03, "work_of_separation_J_per_m2": 2.66, "shortest_distance_across_A": 1.91, "interface_dipole_eV": 0.15}, "standard_errors": {}, "definitions": {"electron_barrier_eV": "The substrate's conduction edge less the Fermi level.", "hole_barrier_eV": "The Fermi level less the substrate's valence edge.", "work_of_separation_J_per_m2": "The energy to part the interface into two relaxed slabs, with the film still strained.", "shortest_distance_across_A": "The shortest distance between an atom of the substrate and one of the film.", "interface_dipole_eV": "How far joining raises the film's levels against the substrate's, from where a common vacuum level puts them."}, "search": ["the learned potential PET-MAD, with D3's dispersion, relaxed 32 placings of 4 pairs of endings, and has a work of separation of 2.62 J/m² for this one", "SrSnO₃ ends, before relaxing and in one cell of its face, in Sn₂O₂, O₂ at 0.6 Å, Sr₂O₂ at 2.3 Å", "Co₂FeAl ends, before relaxing and in one cell of its face, in Co₂, FeAl at 1.4 Å, Co₂ at 2.8 Å", "the potential has no spin, and was given Ni in place of Co and Cr in place of Fe", "in the search, ferromagnetic Co₂FeAl kept its bulk's structure throughout"], "other_endings": ["in the same DFT with Co₂FeAl ending in FeAl, Co₂ at 1.4 Å, FeAl at 2.8 Å, which ranks 0.13 J/m² behind: electron barrier −0.30 eV, hole barrier 3.87 eV, dipole +0.72 eV and work of separation 2.49 J/m², with a bare work function of 3.97 eV for Co₂FeAl and Al–O nearest across (its joined cell's furthest atom, of O, moved 0.45 Å; less sure, for charge in r²SCAN's own bands and a negative barrier)"], "bonding": "shortest distance across 1.91 Å (Co–O, the film's atom first); contacts within 1.17 times their covalent radii and 0.7 Å of both atoms' shortest: Co–O 9.2 per nm² at 1.91–2.06 Å, Co–Sn 12.2 per nm² at 2.71–2.76 Å", "structure": {"cell_A": [[5.718, 0.0, 0.0], [0.0, 5.719, 0.0], [0.0, 0.0, 46.08]], "symbols": "Sr Sr O O O O Sn Sn O O Sr Sr O O O O Sn Sn O O Sr Sr O O O O Sn Sn O O Sr Sr O O O O Sn Sn O O Sr Sr O O O O Sn Sn O O Fe Al Co Co Fe Al Co Co Fe Al Co Co Fe Al Co Co Fe Al Co Co Fe Al Co Co Fe Al Co Co Fe Al Co Co Fe Al Co Co Fe Al Co Co", "substrate_atoms": 50, "positions_from_the_learned_potential_A": [[2.77, 5.52, 6.92], [0.09, 2.67, 6.92], [2.56, 2.95, 6.75], [0.3, 0.09, 6.75], [4.04, 1.17, 8.55], [4.54, 4.03, 8.54], [2.87, 2.85, 8.76], [5.71, 5.71, 8.76], [1.67, 4.52, 9.04], [1.19, 1.66, 9.04], [2.84, 0.16, 10.82], [0.02, 3.02, 10.82], [3.23, 2.78, 10.79], [5.35, 5.64, 10.79], [1.24, 1.62, 12.53], [1.62, 4.47, 12.53], [0.0, 0.0, 12.81], [2.86, 2.86, 12.81], [4.48, 4.1, 13.09], [4.1, 1.24, 13.09], [2.89, 5.57, 14.83], [5.69, 2.71, 14.83], [2.48, 2.93, 14.83], [0.38, 0.07, 14.83], [4.1, 1.24, 16.57], [4.48, 4.1, 16.57], [2.86, 2.86, 16.85], [0.0, 0.0, 16.85], [1.62, 4.47, 17.13], [1.24, 1.62, 17.13], [2.83, 0.15, 18.87], [0.03, 3.01, 18.87], [3.24, 2.79, 18.87], [5.34, 5.65, 18.87], [1.22, 1.64, 20.69], [1.64, 4.5, 20.69], [5.7, 0.01, 20.88], [2.88, 2.87, 20.88], [4.5, 4.09, 21.15], [4.08, 1.23, 21.15], [2.84, 5.62, 22.88], [0.02, 2.76, 22.89], [2.6, 2.9, 22.92], [0.25, 0.04, 22.92], [4.17, 1.3, 24.77], [4.41, 4.16, 24.76], [2.86, 2.84, 24.94], [5.71, 5.7, 24.94], [1.58, 4.42, 24.91], [1.29, 1.56, 24.91], [5.72, 5.71, 39.33], [5.72, 2.85, 39.33], [1.43, 1.42, 37.94], [4.29, 1.42, 37.94], [5.72, 2.85, 36.55], [5.72, 5.71, 36.55], [4.29, 1.42, 35.16], [1.43, 1.42, 35.16], [5.72, 5.71, 33.77], [5.72, 2.85, 33.77], [1.43, 1.42, 32.38], [4.29, 1.42, 32.38], [5.72, 2.85, 30.99], [5.72, 5.71, 30.99], [4.29, 1.42, 29.6], [1.43, 1.42, 29.6], [5.72, 5.71, 28.21], [5.72, 2.85, 28.21], [1.43, 1.42, 26.82], [4.29, 1.42, 26.82], [2.86, 2.85, 39.33], [2.86, 5.71, 39.33], [4.29, 4.28, 37.94], [1.43, 4.28, 37.94], [2.86, 5.71, 36.55], [2.86, 2.85, 36.55], [1.43, 4.28, 35.16], [4.29, 4.28, 35.16], [2.86, 2.85, 33.77], [2.86, 5.71, 33.77], [4.29, 4.28, 32.38], [1.43, 4.28, 32.38], [2.86, 5.71, 30.99], [2.86, 2.85, 30.99], [1.43, 4.28, 29.6], [4.29, 4.28, 29.6], [2.86, 2.85, 28.21], [2.86, 5.71, 28.21], [4.29, 4.28, 26.82], [1.43, 4.28, 26.82]], "relaxed_positions_A": [[2.77, 5.52, 6.92], [0.09, 2.67, 6.92], [2.56, 2.95, 6.75], [0.3, 0.09, 6.75], [4.04, 1.17, 8.55], [4.54, 4.03, 8.54], [2.87, 2.85, 8.76], [5.71, 5.71, 8.76], [1.67, 4.52, 9.04], [1.19, 1.66, 9.04], [2.84, 0.16, 10.82], [0.02, 3.02, 10.82], [3.23, 2.78, 10.79], [5.35, 5.64, 10.79], [1.24, 1.62, 12.53], [1.62, 4.47, 12.53], [0.0, 0.0, 12.81], [2.86, 2.86, 12.81], [4.48, 4.1, 13.09], [4.1, 1.24, 13.09], [2.89, 5.57, 14.83], [5.69, 2.71, 14.83], [2.48, 2.93, 14.83], [0.38, 0.07, 14.83], [4.1, 1.24, 16.57], [4.48, 4.1, 16.57], [2.86, 2.86, 16.85], [0.0, 0.0, 16.85], [1.62, 4.47, 17.13], [1.24, 1.62, 17.13], [2.83, 0.15, 18.87], [0.03, 3.01, 18.87], [3.24, 2.79, 18.87], [5.34, 5.65, 18.87], [1.23, 1.63, 20.63], [1.64, 4.49, 20.65], [5.71, 0.0, 20.89], [2.87, 2.86, 20.89], [4.5, 4.08, 21.14], [4.08, 1.22, 21.14], [2.85, 5.62, 22.9], [0.01, 2.74, 22.9], [2.55, 2.88, 22.91], [0.3, 0.07, 22.91], [4.16, 1.3, 24.69], [4.4, 4.16, 24.59], [2.88, 2.86, 24.95], [5.69, 5.68, 24.95], [1.59, 4.45, 24.95], [1.26, 1.58, 24.98], [5.72, 5.72, 39.34], [5.72, 2.86, 39.34], [1.43, 1.43, 37.95], [4.29, 1.43, 37.95], [5.72, 2.86, 36.56], [5.72, 5.72, 36.56], [4.29, 1.43, 35.17], [1.43, 1.43, 35.17], [5.72, 5.72, 33.78], [5.72, 2.86, 33.78], [1.43, 1.43, 32.39], [4.29, 1.43, 32.39], [5.72, 2.86, 31.01], [5.73, 5.72, 30.99], [4.29, 1.42, 29.6], [1.43, 1.43, 29.57], [5.7, 5.71, 28.18], [5.69, 2.87, 28.26], [1.4, 1.46, 26.88], [4.27, 1.4, 26.75], [2.86, 2.86, 39.34], [2.86, 5.72, 39.34], [4.29, 4.29, 37.95], [1.43, 4.29, 37.95], [2.86, 5.72, 36.56], [2.86, 2.86, 36.56], [1.43, 4.29, 35.17], [4.29, 4.29, 35.17], [2.86, 2.86, 33.78], [2.86, 5.72, 33.78], [4.29, 4.29, 32.39], [1.43, 4.29, 32.39], [2.86, 5.72, 31.01], [2.85, 2.85, 30.99], [1.43, 4.29, 29.58], [4.29, 4.28, 29.62], [2.88, 2.86, 28.18], [2.9, 5.7, 28.25], [4.33, 4.26, 26.84], [1.45, 4.32, 26.87]], "largest_force_eV_per_A": 0.071}, "run_times": ["structure search with the learned potential PET-MAD and D3 (90 atoms): 210 s on 16 vCPUs (Intel Xeon).", "r²SCAN+rVV10 potentials and edges of a bulk crystal in our DFT code (20 atoms): 15 s on 16 vCPUs (AMD EPYC).", "HSE06 band edges of a bulk crystal in our DFT code (20 atoms): 12 s on 60 vCPUs (AMD EPYC).", "r²SCAN+rVV10 relaxation of a slab in our DFT code, 6 runs (40 to 90 atoms): 48 to 2,618 s each on 16 vCPUs (AMD EPYC).", "r²SCAN+rVV10 single point of a slab in our DFT code, 5 runs (40 to 90 atoms): 37 to 595 s each on 16 vCPUs (AMD EPYC, Intel Xeon)."]}